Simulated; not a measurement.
{"property": "local vibrational modes of a defect", "host": "wurtzite AlN", "formula": "AlN", "defect": "an interstitial H paired with an interstitial H", "symbol": "H_i–H_i", "charge": "0", "space_group_of_the_host": "P6_3mc", "series": ["Local modes of an interstitial H paired with another defect, in wurtzite AlN", "Local modes of H_i–H_i in wurtzite AlN, by charge", "Local modes of H_i–H_i(0) across hosts"], "method": "Every value is calculated by DFT, and not measured, in the plane-wave PAW program VASP 6.6.1, and is in the meta-GGA r²SCAN unless it's under another method's name. The cell has 72 sites, on the lattice of r²SCAN in our DFT code, with one mean-value k-point, a cutoff of 500 eV and the PAW files Al, H_GW and N_GW_new. Each run began with a rough one in PBEsol. The form and spin that it starts from were the lowest at this charge in HSE06, in a search of many sites, shapes and spins in our DFT code, on an earlier build, in which this charge is stable for some Fermi levels. That leaves out states whose carrier spreads into the host's bands. Such a search misses a lower form in about 4% of cases. r²SCAN relaxed that start, and moved each light atom (H#2 and H#1) by ±0.02 Å along three axes. The other force constants began as the perfect supercell's in r²SCAN, with guessed springs for new bonds. Those that a local mode needs were then calculated, by further moves along it, until at least 95% of it lay along calculated moves. That analysis is by our own code. To compare methods, the screened hybrid HSE06 and the GGAs PBEsol and RPBE were each set to relax the defect in that cell, and to move it there along the highest of those modes, up to three (only the highest of a degenerate set), allowing for a small change in their shape. All keep that one lattice. Each method's own would change its values. A stretch's anharmonic levels solve Schrödinger's equation on r²SCAN's curve along that mode alone. That leaves out its coupling to bends, rotation and the neighbours' own motion, which matters most for H between two atoms or in a strong hydrogen bond. There is no dispersion term, spin–orbit coupling, temperature or zero-point expansion of the lattice.", "lab_check": "For modes of H, r²SCAN passed a check against 43 measured lines, mostly stretches, in Si, Ge, III–V and II–VI compounds and oxides. Taking the anharmonic fundamental where one is given, it was 3.3% off on average and 12% at worst, and its changes between defects in one host were 15% off, with the right sign in all 61 that were over 3%. Ten of those stretches have only a harmonic value, which was 5% too high on average. With the same anharmonic shifts, HSE06 was about 4% off (mostly too high), PBEsol 6% (mostly too low) and RPBE 3%. Over both H and heavier atoms, 45 isotope shifts were 4.6% off. Most of the measured lines were read in abstracts, reviews and tables, and no mode in a gap of the host's bands was among them.", "known_error": "In 95 defects in oxides, nitrides and other crystals with wide gaps, a cell of about twice this size changed local modes by 0.5% on average and 2.6% at most, but for one that relaxed otherwise. A 2×2×2 k-mesh changed those of about 120 defects by 0.2% on average and 3% at most. Harder PAW files at 950 eV changed 115 defects' modes by 0.5% on average and 7% at most. Moving every atom changed three defects' by at most 0.2%. A mode near a band's edge can count as local in one cell and not in another, and one can be missed if it's weakly localised, above all in a gap, or if it lies mostly on a displaced neighbour. Under 1,000 cm⁻¹ HSE06's values, which come from its forces, are now and then rough. ", "definitions": "A local mode here lies outside the perfect crystal's phonon bands (over 1% above their top, or in a gap and 2.5% clear of them), and has at least 30% of its kinetic energy on the light atoms and their neighbours. The defect's other atoms may have modes of their own, which are given apart, and only where they were calculated and lie over 2% above the bands. The point group is that of the atoms within about 3 Å of the defect, to 0.05 Å. Modes that it makes degenerate are given as one, at their mean, since the cell's shape and its k-points can split them, and can lower the point group too. Wavenumbers are harmonic unless they're called anharmonic, and are for each element's commonest isotope. Whether a mode shows in infrared absorption or Raman scattering isn't calculated. A light atom's force constants and own wavenumbers are with every other atom held, along its three principal axes, and aren't lines of a spectrum. Its quartiles are those of the wavenumbers among which its kinetic energy along that axis is shared once all atoms move. Inside the host's bands these are rough, since they rest mostly on the perfect crystal's force constants, and are no sharp lines. A small v is a vacancy.", "structure_in_r²SCAN": {"shape": "One H lies between the sites, with 1 H at 0.74 Å, 3 N at 2.01 Å and 6 Al at 2.10 to 2.33 Å. One H lies between the sites, with 1 H at 0.74 Å, 3 Al at 1.85 Å and 3 N at 2.06 Å. Those two atoms are 0.74 Å apart.", "point_group": "C3v", "atoms_Å": {"H#1": "0.000 0.000 0.000", "H#2": "-0.003 0.001 -0.737", "Al#3": "-1.576 -0.909 -1.065", "Al#4": "-0.003 1.818 -1.064", "Al#5": "1.573 -0.907 -1.065"}, "largest_force_left_eV/Å": 0.006}, "electrons_in_r²SCAN": {"net_spin_μB": 0, "least_gap_within_one_spin_at_the_k_point_eV": 6.0, "energies_of_other_net_spins_above_it_unrelaxed_eV": {"2 μB": 5.97}}, "top_of_the_host's_phonon_bands_in_r²SCAN": "898 cm⁻¹, from the force constants of a perfect cell of 160 sites. Those lack the long-range field of the longest longitudinal optical waves, which may lie higher, or in a gap. Without that field a gap among the optical bands can also close, and a mode in it then isn't listed.", "local_modes": [{"r²SCAN_wavenumber_cm⁻¹": 4287, "degeneracy": 1, "lies": "377% above the host's phonon bands", "motion": "It mainly stretches H#2–H#1.", "shares_of_its_kinetic_energy": {"H#1": 0.51, "H#2": 0.49}, "moves_for_a_longest_of_1": {"H#1": "0.00 0.00 1.00", "H#2": "0.00 0.00 -0.98"}, "changes_of_bonds_with_those_moves": {"H#1–H#2": 1.98, "H#2–Al#4": -0.17, "H#2–Al#3": -0.17, "H#2–Al#5": -0.17}, "direction_of_H#1's_move": "0° from the c axis", "isotopes_in_r²SCAN": [{"change": "D in place of H at H#2 and H#1", "wavenumber_cm⁻¹": 3033, "shift_cm⁻¹": -1254.0, "ratio_of_H's_to_D's": 1.414}], "anharmonic_in_r²SCAN": {"fundamental_cm⁻¹": 4040, "change_from_the_harmonic_%": -5.8, "first_overtone_cm⁻¹": 7834, "fundamental_with_D_cm⁻¹": 2909, "ratio_of_H's_to_D's": 1.389, "change_in_H#2–H#1_in_Å_and_energy_in_eV": ["-0.318 4.347", "-0.159 0.644", "0.000 0.000", "0.159 0.309", "0.318 0.926", "0.477 1.604", "0.636 2.258"]}, "by_method_cm⁻¹": {"r²SCAN": 4287, "HSE06": 4326, "PBEsol": 4003, "RPBE": 4171}, "methods'_range_as_%_of_their_mean": 7.7}, {"r²SCAN_wavenumber_cm⁻¹": 1298, "degeneracy": 2, "split_in_this_cell_into_cm⁻¹": [1300, 1297], "lies": "44% above the host's phonon bands", "motion": "The H₂ molecule both rattles and turns, and its turning is far from harmonic.", "shares_of_its_kinetic_energy": {"H#2": 0.91, "H#1": 0.05}, "isotopes_in_r²SCAN": [{"change": "D in place of H at H#2 and H#1", "wavenumber_cm⁻¹": 946, "shift_cm⁻¹": -352.6, "ratio_of_H's_to_D's": 1.373}], "by_method_cm⁻¹": {"r²SCAN": 1300, "HSE06": 1316, "PBEsol": 1303, "RPBE": 1299}, "methods'_range_as_%_of_their_mean": 1.3}, {"r²SCAN_wavenumber_cm⁻¹": 975, "degeneracy": 1, "lies": "9% above the host's phonon bands", "motion": "The H₂ molecule mainly rattles as a whole.", "shares_of_its_kinetic_energy": {"H#2": 0.42, "H#1": 0.4}, "moves_for_a_longest_of_1": {"H#1": "-0.01 0.00 0.98", "H#2": "0.00 0.00 1.00"}, "changes_of_bonds_with_those_moves": {"H#2–Al#4": 0.2, "H#2–Al#3": 0.2, "H#2–Al#5": 0.2}, "direction_of_H#2's_move": "0° from the c axis", "isotopes_in_r²SCAN": [{"change": "D in place of H at H#2 and H#1", "no_value": "It then mixes with other modes, or no longer counts as local."}], "by_method_cm⁻¹": {"r²SCAN": 975, "HSE06": 973, "PBEsol": 942, "RPBE": 956}, "methods'_range_as_%_of_their_mean": 3.5}], "light_atoms_in_r²SCAN": [{"atom": "H#2", "neighbours_Å": {"H#1": 0.737, "Al#4": 1.846, "Al#3": 1.846, "Al#5": 1.847}, "principal_axes": [{"axis": "0.00 0.00 1.00", "force_constant_eV/Å²": 34.8, "own_wavenumber_cm⁻¹": 3066}, {"axis": "0.42 0.91 0.00", "force_constant_eV/Å²": 5.84, "own_wavenumber_cm⁻¹": 1255}, {"axis": "0.91 -0.42 0.00", "force_constant_eV/Å²": 5.8, "own_wavenumber_cm⁻¹": 1251}], "harmonic_zero_point_energy_saved_by_D_meV": 90}, {"atom": "H#1", "neighbours_Å": {"H#2": 0.737}, "principal_axes": [{"axis": "0.00 0.00 1.00", "force_constant_eV/Å²": 36.4, "own_wavenumber_cm⁻¹": 3136}, {"axis": "0.13 0.99 0.00", "force_constant_eV/Å²": 2.06, "own_wavenumber_cm⁻¹": 745}, {"axis": "0.99 -0.13 0.00", "force_constant_eV/Å²": 2.04, "own_wavenumber_cm⁻¹": 741}], "harmonic_zero_point_energy_saved_by_D_meV": 72}], "bonds_by_method_Å": {"H#1–H#2": {"r²SCAN": 0.737, "HSE06": 0.74, "PBEsol": 0.765, "RPBE": 0.746}}, "host_crystal": {"primitive_cell_Å": ["3.1071 0.0000 0.0000", "-1.5536 2.6908 0.0000", "0.0000 0.0000 4.9789"], "supercell_matrices": {"72 sites": [[-3, -1, -1], [3, 1, -1], [0, -3, 1]]}}, "run_times": ["r²SCAN relaxation, force constants and local modes, in VASP, in the small cell (74 atoms): 1,372 s on 16 vCPUs (AMD EPYC).", "HSE06 relaxation and displacements, in VASP, in the small cell (74 atoms): 1,119 s on 16 vCPUs (AMD EPYC).", "PBEsol relaxation and displacements, in VASP, in the small cell (74 atoms): 180 s on 16 vCPUs (AMD EPYC).", "RPBE relaxation and displacements, in VASP, in the small cell (74 atoms): 125 s on 16 vCPUs (AMD EPYC).", "r²SCAN single point at another spin, in VASP, in the small cell (74 atoms): 108 s on 16 vCPUs (AMD EPYC)."]}